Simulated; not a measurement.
{"property": "local vibrational modes of a defect", "host": "zinc-blende InP", "formula": "InP", "defect": "N on a site of P paired with S on a site of P", "symbol": "N_P–S_P", "charge": "+1", "space_group_of_the_host": "F-43m", "series": ["Local modes of N on a site of P paired with another defect, in zinc-blende InP", "Local modes of N_P–S_P in zinc-blende InP, by charge", "Local modes of N_P–S_P(+1) across hosts"], "method": "Every value is calculated by DFT, and not measured, in the plane-wave PAW program VASP 6.6.1, and is in the meta-GGA r²SCAN unless it's under another method's name. The cell has 64 sites, on the lattice of r²SCAN in our DFT code, with a shifted 2×2×2 k-mesh, a cutoff of 500 eV and the PAW files In_d, N_GW_new, P_GW and S_GW. Its charge has a uniform background, and its forces no correction for that. Each run began with a rough one in PBEsol, from neutral atoms, whose mismatch in charge can set off a BRMIX warning there. The form and spin that it starts from were the lowest at this charge in HSE06, in a search of many sites, shapes and spins in our DFT code, on an earlier build, in which this charge is stable for some Fermi levels. That leaves out states whose carrier spreads into the host's bands. Such a search misses a lower form in about 4% of cases. r²SCAN relaxed that start, and moved the light atom (N#1) by ±0.02 Å along three axes. The other force constants began as the perfect supercell's in r²SCAN, with guessed springs for new bonds. Those that a local mode needs were then calculated, by further moves along it, until at least 95% of it lay along calculated moves. That analysis is by our own code. To compare methods, r²SCAN, the screened hybrid HSE06 and the GGAs PBEsol and RPBE were each set to relax the defect in a cell of 64 sites with one k-point, and to move it there along the highest of those modes, up to three (only the highest of a degenerate set), allowing for a small change in their shape. All keep that one lattice. Each method's own would change its values. There is no dispersion term, spin–orbit coupling, temperature or zero-point expansion of the lattice.", "lab_check": "For modes of heavier atoms, r²SCAN passed a check against 45 measured lines in semiconductors, with none in an oxide. It found no mode for one. Its harmonic values of the rest were 2.0% off on average and 9% at worst, and its changes between defects in one host were 8% off, with the right sign in 269 of the 270 that were over 3%. HSE06 was about 2% off, and PBEsol and RPBE 3 to 4% too low. Over both H and heavier atoms, 45 isotope shifts were 4.6% off. Most of the measured lines were read in abstracts, reviews and tables, and no mode in a gap of the host's bands was among them.", "known_error": "No larger cell was tried in this host. In silicon, a cell of this size with this k-mesh mostly gave wavenumbers up to 3% lower than one of 216 sites, and another structure for H beside Pt or Ag. Harder PAW files at 950 eV changed 115 defects' modes by 0.5% on average and 7% at most. Moving every atom changed three defects' by at most 0.2%. A mode near a band's edge can count as local in one cell and not in another, and one can be missed if it's weakly localised, above all in a gap, or if it lies mostly on a displaced neighbour. Under 1,000 cm⁻¹ HSE06's values, which come from its forces, are now and then rough. ", "definitions": "A local mode here lies outside the perfect crystal's phonon bands (over 1% above their top, or in a gap and 2.5% clear of them), and has at least 30% of its kinetic energy on the light atoms and their neighbours. The defect's other atoms may have modes of their own, which are given apart, and only where they were calculated and lie over 2% above the bands. The point group is that of the atoms within about 3 Å of the defect, to 0.05 Å. Modes that it makes degenerate are given as one, at their mean, since the cell's shape and its k-points can split them, and can lower the point group too. Wavenumbers are harmonic unless they're called anharmonic, and are for each element's commonest isotope. Whether a mode shows in infrared absorption or Raman scattering isn't calculated. A light atom's force constants and own wavenumbers are with every other atom held, along its three principal axes, and aren't lines of a spectrum. Its quartiles are those of the wavenumbers among which its kinetic energy along that axis is shared once all atoms move. Inside the host's bands these are rough, since they rest mostly on the perfect crystal's force constants, and are no sharp lines. A small v is a vacancy.", "structure_in_r²SCAN": {"shape": "One N lies on a 4-fold site of P, with 4 In at 2.22 to 2.28 Å. One S lies on a 4-fold site of P, with 4 In at 2.64 to 2.71 Å. Those two atoms are 4.11 Å apart.", "point_group": "Cs", "atoms_Å": {"N#1": "0.000 0.000 0.000", "In#2": "1.362 1.243 -1.243", "In#3": "-1.304 1.300 1.315", "In#4": "-1.304 -1.315 -1.300", "In#5": "1.308 -1.322 1.322", "S#6": "0.005 2.906 -2.905"}, "largest_force_left_eV/Å": 0.01}, "electrons_in_r²SCAN": {"net_spin_μB": 0, "least_gap_within_one_spin_at_the_k_point_eV": 1.57, "energies_of_other_net_spins_above_it_unrelaxed_with_64_sites_and_one_k_point_eV": {"2 μB": 1.54}}, "top_of_the_host's_phonon_bands_in_r²SCAN": "341 cm⁻¹, from the force constants of a perfect cell of 216 sites. Those lack the long-range field of the longest longitudinal optical waves, which may lie higher, or in a gap. Without that field a gap among the optical bands can also close, and a mode in it then isn't listed.", "local_modes": [{"r²SCAN_wavenumber_cm⁻¹": 458, "degeneracy": 1, "lies": "34% above the host's phonon bands", "motion": "It mainly stretches In#2–N#1.", "shares_of_its_kinetic_energy": {"N#1": 0.95, "In#2": 0.03}, "moves_for_a_longest_of_1": {"N#1": "-0.80 -0.42 0.42", "In#2": "0.04 0.03 -0.03"}, "changes_of_bonds_with_those_moves": {"N#1–In#2": 1.02, "N#1–In#4": -0.48, "N#1–In#3": -0.49}, "direction_of_N#1's_move": "18° from a ⟨111⟩ direction", "isotopes_in_r²SCAN": [{"change": "¹⁵N in place of ¹⁴N at N#1", "wavenumber_cm⁻¹": 443, "shift_cm⁻¹": -14.6}], "by_method_with_64_sites_and_one_k_point_cm⁻¹": {"r²SCAN": 461, "HSE06": 473, "PBEsol": 449, "RPBE": 454}, "methods'_range_as_%_of_their_mean": 5.3}, {"r²SCAN_wavenumber_cm⁻¹": 434, "degeneracy": 1, "lies": "27% above the host's phonon bands", "shares_of_its_kinetic_energy": {"N#1": 0.94}, "moves_for_a_longest_of_1": {"N#1": "0.00 0.71 0.71"}, "changes_of_bonds_with_those_moves": {"N#1–In#4": 0.86, "N#1–In#3": -0.86}, "direction_of_N#1's_move": "0° from a ⟨110⟩ direction", "isotopes_in_r²SCAN": [{"change": "¹⁵N in place of ¹⁴N at N#1", "wavenumber_cm⁻¹": 421, "shift_cm⁻¹": -13.8}], "by_method_with_64_sites_and_one_k_point_cm⁻¹": {"r²SCAN": 434, "HSE06": 440, "PBEsol": 420, "RPBE": 432}, "methods'_range_as_%_of_their_mean": 4.8}, {"r²SCAN_wavenumber_cm⁻¹": 417, "degeneracy": 1, "lies": "22% above the host's phonon bands", "shares_of_its_kinetic_energy": {"N#1": 0.94}, "moves_for_a_longest_of_1": {"N#1": "-0.60 0.57 -0.56"}, "changes_of_bonds_with_those_moves": {"N#1–In#2": -0.28, "N#1–In#4": -0.36, "N#1–In#3": -0.36, "N#1–In#5": 1.05}, "direction_of_N#1's_move": "1° from a ⟨111⟩ direction", "isotopes_in_r²SCAN": [{"change": "¹⁵N in place of ¹⁴N at N#1", "wavenumber_cm⁻¹": 404, "shift_cm⁻¹": -13.1}], "by_method_with_64_sites_and_one_k_point_cm⁻¹": {"r²SCAN": 414, "HSE06": 429, "PBEsol": 405, "RPBE": 408}, "methods'_range_as_%_of_their_mean": 5.7}], "light_atoms_in_r²SCAN": [{"atom": "N#1", "neighbours_Å": {"In#2": 2.224, "In#4": 2.263, "In#3": 2.263, "In#5": 2.282}, "principal_axes": [{"axis": "-0.80 -0.42 0.42", "force_constant_eV/Å²": 10.3, "own_wavenumber_cm⁻¹": 447, "quartiles_cm⁻¹": [460, 460, 460]}, {"axis": "0.00 0.71 0.71", "force_constant_eV/Å²": 9.28, "own_wavenumber_cm⁻¹": 424, "quartiles_cm⁻¹": [430, 430, 430]}, {"axis": "-0.60 0.57 -0.57", "force_constant_eV/Å²": 8.54, "own_wavenumber_cm⁻¹": 407, "quartiles_cm⁻¹": [420, 420, 420]}]}], "bonds_by_method_with_64_sites_and_one_k_point_Å": {"mean from N#1 to In#2, In#4, In#3 and In#5": {"r²SCAN": 2.257, "HSE06": 2.255, "PBEsol": 2.255, "RPBE": 2.264}}, "host_crystal": {"primitive_cell_Å": ["2.9534 -2.9534 0.0000", "-2.9534 0.0000 -2.9533", "2.9534 2.9534 0.0000"], "supercell_matrices": {"64 sites": [[-2, -4, -2], [-2, 0, 2], [-2, 0, -2]]}}, "run_times": ["r²SCAN relaxation, force constants and local modes, in VASP, in the small cell, on a 2×2×2 k-mesh (64 atoms): 3,072 s on 32 vCPUs (AMD EPYC).", "r²SCAN relaxation and displacements, in VASP, in the small cell (64 atoms): 801 s on 16 vCPUs (AMD EPYC).", "HSE06 relaxation and displacements, in VASP, in the small cell (64 atoms): 1,980 s on 32 vCPUs (AMD EPYC).", "PBEsol relaxation and displacements, in VASP, in the small cell (64 atoms): 522 s on 16 vCPUs (Intel Xeon).", "RPBE relaxation and displacements, in VASP, in the small cell (64 atoms): 610 s on 16 vCPUs (Intel Xeon).", "r²SCAN single point at another spin, in VASP, in the small cell (64 atoms): 264 s on 16 vCPUs (AMD EPYC)."]}